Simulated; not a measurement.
{"film": "amorphous In–Sn–Zn oxide (In:Sn:Zn = 4:1:1)", "defect": "an oxygen vacancy", "series": "Oxygen vacancies in amorphous In–Sn–Zn oxide (In:Sn:Zn = 4:1:1), from site to site", "method": "Plane-wave PAW DFT in our DFT code, at the one k-point (¼, ¼, ¼) and at the film's own fixed lattice. r²SCAN found the structures, with the middle of a smooth cutoff at 330 eV in the searches and then at 540 eV. HSE06, DD-PBE0 and HISS are single points at those structures, at 510 eV. DD-PBE0 has 1/ε∞ = 0.248 of exact exchange, by the film's calculated ε∞, and HISS is a double range-separated hybrid. An even number of electrons was relaxed without spin, and then tested for a lower magnetic state in r²SCAN, but in the hybrids only at saddles with a narrow gap. \"HSE06, relaxed\" is no single point, but has each structure converged again in HSE06. At each charge DFT relaxed starting structures about the site, and for a full shell that stayed there a learned potential proposed more. The lowest form at the site was taken, which needn't be the lowest in the cell. Where hops were searched, it then settled, step by step, into any lower minimum that it reaches with its electrons kept, either over less than 0.2 eV or, if that minimum is no hop away, by a way no higher than its lowest hop. Values are for the settled form unless they say otherwise. A vacancy lies at that O site of the perfect film which is left over when all O are matched to those by the least movement, so it can move while trapped electrons stay on some of the same metals. An ionised one often settles at another site, and its main level then includes that move. Annealing, which wasn't done, would let an ionised one find lower sites and the glass close up further about it, and so raise its levels. Where no other start held two electrons, some moved metals or an O by 1 to 3 Å to make room for them, and how fast such a form arises is unknown. A hop moves an O or H by over 1.5 Å to another site, or changes what an H is bonded to. It keeps any trapped electrons at every minimum and saddle on its way, and in r²SCAN has a barrier back of at least 0.15 eV. Its barrier is r²SCAN's highest saddle over the start, with no zero-point energy or correction for images. Where it has several, those within 0.1 eV of that one were tested too, and some lower ones, as where its prefactor is large. Its rate adds the waiting time over any of them that lengthens the wait by a quarter or more in some method. An untested one may still be the slowest. A rate is along that one way, and counts no time in any minimum but the start. A hop's end may fall further. A single hop may be undone, so these aren't the activation energies of diffusion. Climbing-image nudged elastic bands (NEBs) ran towards the likeliest neighbouring minima. A saddle was sought at each hump, and any that converged was relaxed down both sides, until saddles, or NEBs with no hump, joined the two ends, or a few rounds had run. The lowest hops found are given, with each sort of end in turn. Rates are from harmonic transition-state theory with quantum modes and no thermal expansion, times Skodje and Truhlar's tunnelling factor for a parabolic barrier. A prefactor is one saddle's rate divided by exp(−barrier/kT), so it includes the zero-point energy, which the barrier leaves out. Every method's rate has r²SCAN's prefactor, in which any other mode within 15 cm⁻¹ of zero counts as 15. The modes are the whole cell's, at the lower cutoff. Structures and charges are r²SCAN's. A metal counts as bonded to O and to H within 2.65 and 2.45 Å for In, 2.6 and 2.35 Å for Sn and 2.5 and 2.25 Å for Zn. A bond to O is broken or made if it passes that by 0.15 Å on both sides. Coordinates are in Å from the O, the vacant site, the H or the middle of two H.", "film's_making": "The film is modelled by 6 cubic and periodic cells of 150 atoms, with no surface and no hydrogen of their own. They're fully oxidised (In at +3, Sn at +4, Zn at +2), so no cation dopes them, and they have no carriers. A learned potential cooled each from a melt, at 30 K/ps from 1,900 to 700 K, at no pressure. Its cations began mixed at random, and cells so small can't show whether they would separate. r²SCAN relaxed the cells to zero pressure, though a cube keeps a shear stress, mostly of 1 to 2 GPa, and aged them: it put a vacancy (neutral, and +2) or a proton at each O, or a hydride beside each metal atom, relaxed, undid that and relaxed again, and kept forms that were over 0.04 eV lower with no O–O or metal–metal bond. A wider search can still find lower ones. A sputtered or ALD film isn't made so, and its structure may differ.", "known_errors": "A random sample of defects was repeated, across some tens of amorphous oxides of In or Sn with various other cations. At the same structures, 55 r²SCAN barriers differed in VASP by 0.04 eV (root mean square; 5% of their mean). Against the RPA at the same structures, 227 barriers differed by 14% of their mean in r²SCAN, 8% in HSE06, 7% in DD-PBE0 and 18% in HISS (root mean squares). On average r²SCAN's were 7% lower, and HISS's 7% higher. The following tests are of the same methods in amorphous In–Ga–Zn oxides, and not in this film. At 34 sites r²SCAN's search was repeated with twice the effort and another seed. Of their 50 lowest barriers, 37 stayed within 0.05 eV. The rest moved by a median of 24%, and three several-fold, mostly as the defect began in another form. At the full cutoff and with opposite finite differences, 12 hops' r²SCAN prefactors moved by 0.08 of a decade (root mean square; 20%), but the harmonic approximation itself wasn't tested. Converged again in cells eight times as large, in r²SCAN at the lower cutoff, 61 barriers moved by 0.10 eV (root mean square; 12% of their mean), and most where the defect rearranges the film widely. Nine more had saddles whose filled level lay over r²SCAN's conduction edge or within 0.3 eV of it, and at least four of those ionised. Even with their electrons kept at the defect, the nine fell by 25% on average (17% in HSE06 at those structures), and two by over 75%. ", "lab_check": "Nothing that this method gives for defects in this film has been checked against measurements. Against six measured amorphous oxides with Sn or Mg, HSE06's gaps were on average 31% too narrow, and HISS's and DD-PBE0's 12 and 15% off (root mean squares). What follows is of the same method in oxides of In, Ga and Zn alone. We found no measured barrier or rate that is known to be this defect's, so these values are unchecked. Models of films' anneals and transistors' drift that were built on like calculations have missed their tests against measurements.", "cell": {"atoms": "In40 Sn10 Zn10 O90", "side_Å": 12.41, "film's_density_g/cm³": 6.72}, "site": "cell 3, site 74 (In2Sn), an O that was chosen at random, apart from its cell's others", "charges": [{"charge": "+2", "start": {"vacant_O_site_in_the_perfect_film": {"its_metals_(and_how_many_O_each_has)": "Sn at 2.00 Å (5 O), In at 2.16 Å (6 O), In at 2.18 Å (6 O)", "Bader_charge_e": -1.28, "electron's_potential_energy_over_the_mean_at_O_eV": 0.47}}, "search": "12 relaxations at neighbouring places, 28 NEBs and 24 saddles", "hops": [{"hop": "the vacancy moves", "saddles_on_the_way": 1, "at_the_highest": "a rearrangement on the way", "film's_change": {"furthest_move": "O by 2.16 Å", "move_over_0.5_Å": "7 O and 2 In", "bonds_broken": "7 In–O, 1 Sn–O and 1 Zn–O", "bonds_made": "8 In–O"}, "saddle": {"its_unstable_mode_moves_most": "Zn", "moving_O's_metals": "In at 2.08 Å (6 O), In at 2.10 Å (6 O), In at 2.35 Å (5 O)", "atoms_within_3.5_Å_of_the_moving_O_xyz": "O 0.00 0.00 0.00; In 0.06 0.98 1.83; In 0.75 1.31 -1.45; In 1.92 -1.34 -0.18; Zn -2.58 0.03 0.12; O 2.18 1.54 1.12; O -2.10 0.63 1.93; O -0.45 0.19 -2.96; O 2.79 0.37 -1.15; O -2.34 -1.78 -0.83; O 2.09 -1.21 1.90; O 0.99 -2.35 -1.84; O -0.97 2.67 -1.83; O -0.52 -1.11 3.23", "imaginary_wavenumber_cm⁻¹": 73}, "end": {"metals_about_the_emptied_site": "In3Sn"}, "end_over_the_start_eV": {"r²SCAN": 0.1, "HSE06": 0.23, "DD-PBE0": 0.23, "HISS": 0.3, "HSE06, relaxed": 0.22}, "barrier_eV": {"r²SCAN": 0.35, "HSE06": 0.34, "DD-PBE0": 0.34, "HISS": 0.33, "HSE06, relaxed": 0.34}, "barrier's_range_across_methods": {"eV": 0.02, "percent_of_their_mean": 5}, "zero-point_change_eV": 0.0, "rates": {"100 °C": {"prefactor_THz": 7.7, "log10_of_the_rate_per_second": {"r²SCAN": 8.2, "HSE06": 8.3, "DD-PBE0": 8.3, "HISS": 8.4, "HSE06, relaxed": 8.3}, "range_in_decades": 0.2}, "250 °C": {"prefactor_THz": 8.0, "log10_of_the_rate_per_second": {"r²SCAN": 9.6, "HSE06": 9.6, "DD-PBE0": 9.7, "HISS": 9.7, "HSE06, relaxed": 9.7}, "range_in_decades": 0.2}, "400 °C": {"prefactor_THz": 8.1, "log10_of_the_rate_per_second": {"r²SCAN": 10.3, "HSE06": 10.4, "DD-PBE0": 10.4, "HISS": 10.4, "HSE06, relaxed": 10.4}, "range_in_decades": 0.1}}, "notes": ["In HISS there is little or no barrier back, so the end wouldn't last."]}, {"hop": "the vacancy moves", "saddles_on_the_way": 1, "film's_change": {"furthest_move": "O by 1.54 Å", "move_over_0.5_Å": "7 O and 1 Sn", "bonds_broken": "3 In–O, 2 Sn–O and 1 Zn–O", "bonds_made": "5 In–O and 1 Zn–O"}, "saddle": {"its_unstable_mode_moves_most": "O", "moving_O's_metals": "Sn at 2.09 Å (5 O), In at 2.14 Å (6 O)", "atoms_within_3.5_Å_of_the_moving_O_xyz": "O 0.00 0.00 0.00; Sn -1.81 -0.95 0.43; In 1.12 -1.51 -1.01; In 0.34 2.58 -0.55; O -0.93 -2.54 -0.46; O -1.64 -0.25 2.24; In 1.31 -1.34 2.39; O -0.73 1.94 -2.27; O 2.11 1.80 -1.41; In -0.82 1.57 2.66; O 0.27 2.94 1.48; O 1.57 -2.77 0.88; O -3.31 -0.29 -0.73; O 3.15 -0.87 -0.99; In 3.31 0.85 0.11; O 0.89 -0.87 -3.21", "imaginary_wavenumber_cm⁻¹": 64}, "end": {"metals_about_the_emptied_site": "In4"}, "end_over_the_start_eV": {"r²SCAN": -0.19, "HSE06": -0.13, "DD-PBE0": -0.13, "HISS": -0.11, "HSE06, relaxed": -0.14}, "barrier_eV": {"r²SCAN": 0.39, "HSE06": 0.4, "DD-PBE0": 0.4, "HISS": 0.4, "HSE06, relaxed": 0.38}, "barrier's_range_across_methods": {"eV": 0.02, "percent_of_their_mean": 5}, "zero-point_change_eV": -0.01, "rates": {"100 °C": {"prefactor_THz": 12.0, "log10_of_the_rate_per_second": {"r²SCAN": 7.8, "HSE06": 7.6, "DD-PBE0": 7.7, "HISS": 7.7, "HSE06, relaxed": 7.9}, "range_in_decades": 0.3}, "250 °C": {"prefactor_THz": 13.0, "log10_of_the_rate_per_second": {"r²SCAN": 9.3, "HSE06": 9.2, "DD-PBE0": 9.2, "HISS": 9.3, "HSE06, relaxed": 9.4}, "range_in_decades": 0.2}, "400 °C": {"prefactor_THz": 13.0, "log10_of_the_rate_per_second": {"r²SCAN": 10.2, "HSE06": 10.1, "DD-PBE0": 10.1, "HISS": 10.1, "HSE06, relaxed": 10.2}, "range_in_decades": 0.2}}}, {"hop": "the vacancy moves", "saddles_on_the_way": 2, "at_the_highest": "a rearrangement on the way", "film's_change": {"furthest_move": "O by 1.68 Å", "move_over_0.5_Å": "10 O, 1 Sn and 4 In", "bonds_broken": "8 In–O, 2 Sn–O and 2 Zn–O", "bonds_made": "11 In–O, 1 Sn–O and 1 Zn–O"}, "saddle": {"its_unstable_mode_moves_most": "O", "moving_O's_metals": "In at 2.10 Å (6 O), In at 2.21 Å (6 O), In at 2.45 Å (6 O)", "atoms_within_3.5_Å_of_the_moving_O_xyz": "O 0.00 0.00 0.00; In 0.44 -1.44 -1.46; In 0.51 -1.16 1.81; In 2.27 0.88 -0.26; Sn -2.65 -0.90 0.05; O -2.34 -0.01 1.71; O -1.61 -2.21 -1.00; O 2.47 -0.80 -1.43; O 0.35 0.64 2.93; O 0.93 -2.84 0.48; In -0.37 2.89 -0.98; O 1.38 2.02 -1.86; O 2.69 -0.54 1.39; In -1.46 1.77 2.21; O -0.49 3.22 1.05; O -1.43 1.89 -2.49", "imaginary_wavenumber_cm⁻¹": 82}, "end": {"metals_about_the_emptied_site": "In4"}, "end_over_the_start_eV": {"r²SCAN": -0.3, "HSE06": -0.29, "DD-PBE0": -0.29, "HISS": -0.4, "HSE06, relaxed": -0.28}, "barrier_eV": {"r²SCAN": 0.5, "HSE06": 0.51, "DD-PBE0": 0.5, "HISS": 0.49, "HSE06, relaxed": 0.48}, "barrier's_range_across_methods": {"eV": 0.02, "percent_of_their_mean": 5}, "zero-point_change_eV": -0.02, "other_saddles_that_slow_it": [{"over_r²SCAN's_highest_eV": {"r²SCAN": -0.04, "HSE06": 0.0, "DD-PBE0": 0.0, "HISS": 0.01}, "imaginary_wavenumber_cm⁻¹": 97, "zero-point_change_eV": -0.03, "prefactor_THz": {"100 °C": 40.0, "250 °C": 38.0, "400 °C": 37.0}}], "rates": {"100 °C": {"prefactor_THz": 96.0, "log10_of_the_rate_per_second": {"r²SCAN": 7.0, "HSE06": 6.6, "DD-PBE0": 6.7, "HISS": 6.8, "HSE06, relaxed": 6.9}, "range_in_decades": 0.4}, "250 °C": {"prefactor_THz": 99.0, "log10_of_the_rate_per_second": {"r²SCAN": 8.8, "HSE06": 8.6, "DD-PBE0": 8.6, "HISS": 8.7, "HSE06, relaxed": 8.8}, "range_in_decades": 0.3}, "400 °C": {"prefactor_THz": 100.0, "log10_of_the_rate_per_second": {"r²SCAN": 9.9, "HSE06": 9.6, "DD-PBE0": 9.7, "HISS": 9.7, "HSE06, relaxed": 9.8}, "range_in_decades": 0.2}}, "notes": ["Its rates count the other saddle given too, while the barrier and the prefactor beside them are those of r²SCAN's highest alone. A height over it is from single points at both saddles, as the search left them, with spin tested only at a narrow gap. Relaxed HSE06 takes HSE06's."]}]}, {"charge": "0", "start": {"vacant_O_site_in_the_perfect_film": {"its_metals_(and_how_many_O_each_has)": "Sn at 2.00 Å (5 O), In at 2.16 Å (6 O), In at 2.18 Å (6 O)", "Bader_charge_e": -1.28, "electron's_potential_energy_over_the_mean_at_O_eV": 0.47}, "trapped_electrons": {"of_the_highest_filled_level": "Sn with 4 O has 23% (and gains 0.84 e)"}}, "search": "13 relaxations at neighbouring places, 7 NEBs and 9 saddles", "ionising": "It can give electrons to the conduction band. In r²SCAN the lowest such way found has its top 0.04 eV over the start. That is only an upper bound, and has no rate, since the band lies well over its true edge at this k-point.", "hops": "None with a converged saddle and its electrons trapped all the way was found within about 3.5 eV, which doesn't show that there is none.", "notes": ["The search went on past any minimum in which its electrons stayed on the same two metals, or in the same lone pair of a Sn, Sb or Ge, and counted that as its own site."]}], "note_on_the_runs": "A run of rough relaxations has up to four, with the time of all and the steps of the longest.", "run_times": ["rough r²SCAN relaxations of a search, in our DFT code, 7 runs (149 atoms): 67 to 828 s each on 4 vCPUs (AMD EPYC, Intel Xeon).", "rough r²SCAN bands, with their saddles and descents, in our DFT code, 35 runs (149 atoms): 122 to 3,525 s each on 4 vCPUs (AMD EPYC, Intel Xeon).", "r²SCAN saddle search and single point, in our DFT code, 4 runs (149 atoms): 223 to 386 s each on 8 vCPUs (AMD EPYC, Intel Xeon).", "single points in HSE06, DD-PBE0, HISS, with the search for lower states, in our DFT code, 6 runs (149 atoms): 38 to 41 s each on one H100.", "HSE06 saddle search and single point, in our DFT code, 3 runs (149 atoms): 30 to 36 s each on one H100.", "r²SCAN relaxation and single point, in our DFT code, 3 runs (149 atoms): 159 to 184 s each on 8 vCPUs (AMD EPYC, Intel Xeon).", "HSE06 relaxation and single point, in our DFT code, 3 runs (149 atoms): 20 to 29 s each on one H100.", "the whole cell's rough r²SCAN force constants, by finite differences, in our DFT code, 3 runs (149 atoms): 142 to 168 s each on one H100.", "the whole cell's rough r²SCAN force constants, by finite differences, in our DFT code, 2 runs (149 atoms): 2,237 to 2,249 s each on 16 vCPUs (AMD EPYC).", "single points in r²SCAN, HSE06, DD-PBE0, HISS, with the search for lower states, in our DFT code, 2 runs (149 atoms): 40 to 67 s each on one H100."]}